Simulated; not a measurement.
{"property": "local vibrational modes of a defect", "host": "bixbyite In₂O₃", "formula": "In2O3", "defect": "N on a site of O paired with Ti on a site of In", "symbol": "N_O–Ti_In", "charge": "0", "space_group_of_the_host": "Ia-3", "series": ["Local modes of N on a site of O paired with another defect, in bixbyite In₂O₃", "Local modes of N_O–Ti_In in bixbyite In₂O₃, by charge", "Local modes of N_O–Ti_In(0) across hosts"], "method": "Every value is calculated by DFT, and not measured, in the plane-wave PAW program VASP 6.6.1, and is in the meta-GGA r²SCAN unless it's under another method's name. The cell has 80 sites, on the lattice of r²SCAN in our DFT code, with one mean-value k-point, a cutoff of 500 eV and the PAW files In_d, N_GW_new, O_GW_new and Ti_sv_GW. Each run began with a rough one in PBEsol. The form and spin that it starts from were the lowest at this charge in HSE06, in a search of many sites, shapes and spins in our DFT code, on an earlier build, in which this charge is stable for some Fermi levels. That leaves out states whose carrier spreads into the host's bands. Such a search misses a lower form in about 4% of cases. r²SCAN relaxed that start, and moved the light atom (N#1) by ±0.02 Å along three axes. The other force constants began as the perfect supercell's in r²SCAN, with guessed springs for new bonds. Those that a local mode needs were then calculated, by further moves along it, until at least 95% of it lay along calculated moves. That analysis is by our own code. To compare methods, the screened hybrid HSE06 and the GGAs PBEsol and RPBE were each set to relax the defect in that cell, and to move it there along the highest of those modes, up to three (only the highest of a degenerate set), allowing for a small change in their shape. All keep that one lattice. Each method's own would change its values. There is no dispersion term, spin–orbit coupling, temperature or zero-point expansion of the lattice.", "lab_check": "For modes of heavier atoms, r²SCAN passed a check against 45 measured lines in semiconductors, with none in an oxide. It found no mode for one. Its harmonic values of the rest were 2.0% off on average and 9% at worst, and its changes between defects in one host were 8% off, with the right sign in 269 of the 270 that were over 3%. HSE06 was about 2% off, and PBEsol and RPBE 3 to 4% too low. Over both H and heavier atoms, 45 isotope shifts were 4.6% off. Most of the measured lines were read in abstracts, reviews and tables, and no mode in a gap of the host's bands was among them.", "known_error": "In 95 defects in oxides, nitrides and other crystals with wide gaps, a cell of about twice this size changed local modes by 0.5% on average and 2.6% at most, but for one that relaxed otherwise. A 2×2×2 k-mesh changed those of about 120 defects by 0.2% on average and 3% at most. Harder PAW files at 950 eV changed 115 defects' modes by 0.5% on average and 7% at most. Moving every atom changed three defects' by at most 0.2%. A mode near a band's edge can count as local in one cell and not in another, and one can be missed if it's weakly localised, above all in a gap, or if it lies mostly on a displaced neighbour. Under 1,000 cm⁻¹ HSE06's values, which come from its forces, are now and then rough. ", "definitions": "A local mode here lies outside the perfect crystal's phonon bands (over 1% above their top, or in a gap and 2.5% clear of them), and has at least 30% of its kinetic energy on the light atoms and their neighbours. The defect's other atoms may have modes of their own, which are given apart, and only where they were calculated and lie over 2% above the bands. The point group is that of the atoms within about 3 Å of the defect, to 0.05 Å. Modes that it makes degenerate are given as one, at their mean, since the cell's shape and its k-points can split them, and can lower the point group too. Wavenumbers are harmonic unless they're called anharmonic, and are for each element's commonest isotope. Whether a mode shows in infrared absorption or Raman scattering isn't calculated. A light atom's force constants and own wavenumbers are with every other atom held, along its three principal axes, and aren't lines of a spectrum. Its quartiles are those of the wavenumbers among which its kinetic energy along that axis is shared once all atoms move. Inside the host's bands these are rough, since they rest mostly on the perfect crystal's force constants, and are no sharp lines. A small v is a vacancy.", "notes": ["The perfect host's force constants were calculated with the PAW file In_d_GW in place of In_d.", "In the search r²SCAN preferred a somewhat different structure, so in r²SCAN this one may be metastable."], "structure_in_r²SCAN": {"shape": "One N lies on a 4-fold site of O, with 1 Ti at 1.85 Å, 3 In at 2.22 to 2.26 Å and 2 O at 2.73 to 2.75 Å. One Ti lies on a 6-fold site of In, with 1 N at 1.85 Å and 5 O at 2.00 to 2.31 Å. Those two atoms are 1.85 Å apart.", "point_group": "C1", "atoms_Å": {"N#1": "0.000 0.000 0.000", "Ti#2": "-0.830 -0.948 -1.357", "In#3": "-0.894 1.480 1.398", "In#4": "1.615 -0.667 1.399", "In#5": "1.282 1.494 -1.105", "O#6": "-1.789 -2.062 -0.005", "O#7": "0.485 0.141 -2.704", "In#8": "-0.881 1.508 -3.638", "O#9": "0.362 -2.430 -2.074", "In#10": "1.646 -1.343 -3.639"}, "largest_force_left_eV/Å": 0.003}, "electrons_in_r²SCAN": {"net_spin_μB": 0, "least_gap_within_one_spin_at_the_k_point_eV": 2.06, "energies_of_other_net_spins_above_it_unrelaxed_eV": {"2 μB": 2.19}}, "top_of_the_host's_phonon_bands_in_r²SCAN": "628 cm⁻¹, from the force constants of a perfect cell of 160 sites. Those lack the long-range field of the longest longitudinal optical waves, which may lie higher, or in a gap. Without that field a gap among the optical bands can also close, and a mode in it then isn't listed.", "local_modes": [{"r²SCAN_wavenumber_cm⁻¹": 769, "degeneracy": 1, "lies": "22% above the host's phonon bands", "motion": "It mainly stretches Ti#2–N#1.", "shares_of_its_kinetic_energy": {"N#1": 0.76, "Ti#2": 0.09, "O#6": 0.03}, "moves_for_a_longest_of_1": {"N#1": "0.42 0.48 0.77", "Ti#2": "-0.08 -0.09 -0.14", "O#6": "-0.08 -0.10 0.12", "O#7": "0.07 0.06 -0.07", "O#9": "0.10 -0.09 -0.01"}, "changes_of_bonds_with_those_moves": {"N#1–Ti#2": 1.18, "N#1–In#3": -0.64, "N#1–In#4": -0.64, "N#1–In#5": -0.18, "N#1–O#6": 0.76, "N#1–O#7": 0.74}, "direction_of_N#1's_move": "15° from a ⟨111⟩ direction", "isotopes_in_r²SCAN": [{"change": "¹⁵N in place of ¹⁴N at N#1", "wavenumber_cm⁻¹": 749, "shift_cm⁻¹": -19.4}, {"change": "⁴⁶Ti in place of ⁴⁸Ti at Ti#2", "wavenumber_cm⁻¹": 770, "shift_cm⁻¹": 1.5}], "by_method_cm⁻¹": {"r²SCAN": 769, "HSE06": 781, "PBEsol": 741, "RPBE": 762}, "methods'_range_as_%_of_their_mean": 5.2}, {"r²SCAN_wavenumber_cm⁻¹": 277, "degeneracy": 1, "lies": "in the gap between the host's phonon bands, from 259 to 290 cm⁻¹", "motion": "It's mostly a motion of other atoms, with under a tenth of its kinetic energy on N#1.", "shares_of_its_kinetic_energy": {"Ti#2": 0.23, "In#8": 0.09, "O#6": 0.09, "O#9": 0.06, "O#7": 0.04, "In#5": 0.03, "N#1": 0.02}, "moves_for_a_longest_of_1": {"N#1": "0.20 -0.45 0.22", "Ti#2": "0.24 -0.86 0.33", "In#3": "-0.03 0.12 0.00", "In#4": "-0.02 -0.07 -0.06", "In#5": "0.08 0.21 0.00", "O#6": "0.32 -0.79 0.53", "O#7": "-0.42 -0.47 0.16", "In#8": "0.05 0.30 -0.23", "O#9": "-0.05 -0.75 0.28", "In#10": "0.01 -0.09 -0.02"}, "changes_of_bonds_with_those_moves": {"N#1–Ti#2": 0.12, "N#1–In#3": 0.34, "N#1–In#4": -0.45, "N#1–In#5": 0.48, "N#1–O#6": 0.17}, "isotopes_in_r²SCAN": [{"change": "¹⁵N in place of ¹⁴N at N#1", "wavenumber_cm⁻¹": 277, "shift_cm⁻¹": -0.2}, {"change": "⁴⁶Ti in place of ⁴⁸Ti at Ti#2", "wavenumber_cm⁻¹": 278, "shift_cm⁻¹": 1.3}], "by_method_cm⁻¹": {"r²SCAN": 277, "HSE06": 271, "PBEsol": 268, "RPBE": 274}, "methods'_range_as_%_of_their_mean": 3.3}, {"r²SCAN_wavenumber_cm⁻¹": 267, "degeneracy": 1, "lies": "in the gap between the host's phonon bands, from 259 to 290 cm⁻¹, but so near them that the longest longitudinal optical waves, which the cell lacks, may reach it", "motion": "It's mostly a motion of other atoms, with under a tenth of its kinetic energy on N#1.", "shares_of_its_kinetic_energy": {"O#6": 0.15, "Ti#2": 0.15, "O#9": 0.14, "In#10": 0.09, "In#5": 0.03}, "moves_for_a_longest_of_1": {"N#1": "-0.29 0.11 -0.03", "Ti#2": "-0.54 -0.05 0.16", "In#4": "0.08 0.00 0.03", "In#5": "0.12 0.11 0.03", "O#6": "-0.79 0.46 0.39", "O#7": "-0.21 -0.24 -0.02", "In#8": "-0.07 0.05 -0.03", "O#9": "-0.62 -0.09 0.75", "In#10": "0.23 -0.09 -0.16"}, "changes_of_bonds_with_those_moves": {"N#1–In#3": -0.16, "N#1–In#4": 0.35, "N#1–In#5": 0.2}, "by_method_cm⁻¹": {"r²SCAN": 267, "HSE06": 264, "PBEsol": 257, "RPBE": 265}, "methods'_range_as_%_of_their_mean": 4.0}], "light_atoms_in_r²SCAN": [{"atom": "N#1", "neighbours_Å": {"Ti#2": 1.851, "In#3": 2.224, "In#4": 2.238, "In#5": 2.257, "O#6": 2.73, "O#7": 2.751}, "principal_axes": [{"axis": "-0.40 -0.47 -0.79", "force_constant_eV/Å²": 24.8, "own_wavenumber_cm⁻¹": 695, "quartiles_cm⁻¹": [770, 770, 770]}, {"axis": "-0.69 -0.41 0.60", "force_constant_eV/Å²": 10.5, "own_wavenumber_cm⁻¹": 452, "quartiles_cm⁻¹": [330, 480, 520]}, {"axis": "0.60 -0.78 0.16", "force_constant_eV/Å²": 9.18, "own_wavenumber_cm⁻¹": 422, "quartiles_cm⁻¹": [380, 410, 460]}]}], "bonds_by_method_Å": {"N#1–Ti#2": {"r²SCAN": 1.851, "HSE06": 1.842, "PBEsol": 1.862, "RPBE": 1.855}}, "host_crystal": {"primitive_cell_Å": ["5.0785 5.0785 5.0785", "5.0785 -5.0785 -5.0785", "-5.0785 5.0785 -5.0785"], "supercell_matrices": {"80 sites": [[1, 0, 1], [0, 1, 1], [-1, -1, 0]]}}, "run_times": ["r²SCAN relaxation, force constants and local modes, in VASP, in the small cell (80 atoms): 6,560 s on 16 vCPUs (AMD EPYC).", "HSE06 relaxation and displacements, in VASP, in the small cell (80 atoms): 5,200 s on 32 vCPUs (Intel Xeon).", "PBEsol relaxation and displacements, in VASP, in the small cell (80 atoms): 639 s on 16 vCPUs (AMD EPYC).", "RPBE relaxation and displacements, in VASP, in the small cell (80 atoms): 870 s on 16 vCPUs (AMD EPYC).", "r²SCAN single point at another spin, in VASP, in the small cell (80 atoms): 227 s on 16 vCPUs (AMD EPYC)."]}